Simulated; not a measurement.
{"formula": "V3W2Si3", "space_group": "Ibam", "property": "plasma frequency and Fermi velocity", "method": {"name": "r²SCAN", "program": "The DFT code and BoltzTraP2 26.3.1", "known_error": "In our tests on 28 metals, its plasma frequencies missed the measured ones by 13% in the median and were mostly too high, most of all in the magnets Fe and FeSn, at 1.7 and 2.6 times the measured."}, "notes": ["BoltzTraP2 interpolated the bands from 2966 irreducible k-points. The sums over the Fermi surface are at 300 K, without spin–orbit coupling. The plasma frequency is Drude's, unscreened. All electrons are taken to have one mean free path λ, which isn't calculated. Correlations that make electrons heavier are left out."], "values": {"plasma_frequency_eV": 2.47, "rms_fermi_velocity_1e5_m_per_s": 2.18, "resistivity_times_mean_free_path_1e-16_ohm_m2": 19.2, "lowest_plasma_frequency_eV": 2.27, "highest_plasma_frequency_eV": 2.57, "resistivity_times_mean_free_path_along_best_axis_1e-16_ohm_m2": 17.5, "resistivity_times_mean_free_path_along_worst_axis_1e-16_ohm_m2": 22.9}, "structure": {"cell": {"a": 9.448, "b": 9.516, "c": 4.766}, "sites": [["V", "4a", 0, 0, 0.25], ["V", "8j", 0.0753, 0.2761, 0], ["W", "8j", 0.2257, 0.5775, 0], ["Si", "4b", 0.5, 0, 0.25], ["Si", "8j", 0.1621, 0.8333, 0]], "relaxed_in": "r²SCAN", "starting_structure": "a guess, made by putting other elements into another crystal's structure, and relaxing or resizing it with learned potentials"}, "ground_state": {"method": "r²SCAN", "program": "dft", "energy_above_hull_meV_per_atom": 0, "magnetic_order": "none"}, "notes_on_the_results": {"notes": ["The plasma frequency is 2.57 eV along a, 2.57 along c and 2.27 along b, with a root mean square of 2.47. On their own k-mesh, these sums have 0.66 states per eV and atom at the Fermi level.", "The resistivity times λ is 17.5 × 10⁻¹⁶ Ω m² along c, 17.9 along a and 22.9 along b, with a harmonic mean of 19.2."]}, "run_times": {"this_property": ["r²SCAN single point with band energies, 12 runs (16 atoms, 256 k-points): from 17 s (bands at 72 k-points) to 38 s (bands at 989 k-points) on 16 vCPUs (AMD EPYC), summing to 5.7 min.", "BoltzTraP2, band interpolation and Boltzmann transport, 5 runs (16 atoms): from 3 s (8 bands, 450 irreducible k-points) to 62 s (9 bands, 2,966 irreducible k-points) on 4 vCPUs (AMD EPYC), summing to 85 s.", "Together these used 96 vCPU-minutes."]}}